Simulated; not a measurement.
{"subject": "Diffusion of B as an interstitial along the Σ3 (111)[1-10] symmetric tilt boundary of RhAl (CsCl type)", "series": ["Interstitials diffusing along the Σ3 (111)[1-10] symmetric tilt boundary of RhAl (CsCl type), in which the moving element changes", "Diffusion of B as an interstitial along grain boundaries of RhAl (CsCl type), in which the boundary changes"], "method": "Plane-wave PAW r²SCAN, at a cutoff of 450 eV, with no spin–orbit coupling, zero-point energy, tunnelling or entropy. The periodic cell has 112 sites and one defect, 8.4 Å from its images. Its size is fixed, as are the atoms at its second boundary, 12.4 Å away. The perfect crystal's cell has 128 sites, and meshes that are about as dense. The perfect crystal's lowest form was also relaxed in r²SCAN in a cell of 432 sites. That changes its lowest energy by -0.13 eV in r²SCAN, and the segregation energies count from there. PBEsol and RPBE take r²SCAN's change. The perfect crystal's barriers are still the smaller cell's. A learned potential proposed the defect's forms and the hops between them, some of several atoms at once, within about 4.5 Å of the boundary. An optimiser of ours then relaxed on r²SCAN's forces the forms that might be lowest, and the forms and saddles of the lowest routes, aiming at 0.03 eV/Å, on 6 k-points and with a Gaussian smearing of 0.25 eV. Those runs had no spin. Hops in which atoms pass from site to site in a ring round the cell, or that take an antisite about half its width from the rest of the defect, were left out. Each relaxed hop was traced from end to end, in steps that move no atom by more than about 1 Å, so a short one may have no points but its ends and its top. No frequencies were calculated. Each energy is a single point on 39 k-points, with a search for lower electronic states, extrapolated from a smearing of 0.15 eV. There the program solves a few k-points and interpolates to the rest, and the search's trials take a coarser mesh. The other methods are such single points on r²SCAN's deciding structures, on 39 k-points, scaled to their own volume of RhAl: PBEsol (360 eV, lengths × 0.9977) and RPBE (360 eV, lengths × 1.0142). Lengths, charges and moments are r²SCAN's. A route is a chain of hops that carries B on without end, at least partly along the named direction, and its migration barrier is its highest point over that defect's lowest form. Each migration barrier counts from the lowest state in its own cell, so where the boundary binds the mover it can have a higher one than the crystal and still carry more.", "known_errors": "In random cases without a gap, a second search, twice as hard and on another potential, changed the easiest direction's value by 0.03 eV on average (2% of the mean value), and by over 0.1 eV in 4 of 32, and the other direction's by 0.02 eV on average (1% of the mean value), and by over 0.1 eV in 3 of 32. In tests, mostly of metals' grain boundaries, a new search in a cell of about twice the area changed the easiest direction's value by 0.15 eV on average (8% of the mean value), and by over 0.1 eV in 7 of 12, and the other direction's by 0.13 eV on average (6% of the mean value), and by over 0.1 eV in 3 of 11. One ordered boundary or interface at 0 K isn't a real one, which is more disordered and has many routes. ", "lab_check": "Too few measurements could be compared to pass or fail our migration barriers in conducting compounds. The mean error of r²SCAN was 1.56 eV for 3 loosely measured activation energies of guests in films of TiN (205% of their size, with all of ours too high). Such measurements disagree widely, and a film may have open gaps between its grains.", "clean_boundary": {"method": "r²SCAN", "crystal": "CsCl type", "sigma": 3, "disorientation_deg": 60.0, "energy_J_m2": 1.667, "excess_volume_A": 0.4, "work_of_separation_J_m2": 3.26, "roomiest_hole_radius_A": 2.08, "roomiest_hole_radius_in_the_bulk_A": 1.67, "repeat_in_coincidence_cells": 1, "found_by": "A search of 989 trials on interatomic potentials, ranked by the learned PET-MAD, varied the grains' slide, the boundary's number of atoms and its repeat, at the crystal's composition. r²SCAN relaxed the lowest candidates, and this is the lowest of those that ended soundly, or the simplest that ties with it."}, "in_the_perfect_crystal": [{"defect": "B as an interstitial", "searched": {"PET-MAD": {"starts": 23, "forms": 2, "paths": 13}, "r²SCAN": {"forms": 2, "paths": 1}}, "forms": [{"form": "A", "B": {"neighbours_A": {"Rh": [1.83, 1.83], "Al": [2.2, 2.2, 2.2, 2.2]}, "next_atom_beyond_those_A": 3.32, "Voronoi_volume_A3": 8.9, "Bader_charge_e": -0.87}, "over_the_lowest_form_eV": {"r²SCAN": 0.0}}, {"form": "B", "B": {"neighbours_A": {"Al": [1.94, 1.94], "Rh": [2.1, 2.1, 2.1, 2.1]}, "next_atom_beyond_those_A": 3.35, "Voronoi_volume_A3": 8.6, "Bader_charge_e": -1.17, "moment_muB": 0.24}, "over_the_lowest_form_eV": {"r²SCAN": 0.37}}], "main_hops": [{"hop": 1, "between_forms": ["B", "A"], "atoms_that_move_A": [["B", 1.49]], "B_at_the_top": {"neighbours_A": {"Al": [1.97, 1.98], "Rh": [1.99, 1.99, 2.36, 2.38]}, "next_atom_beyond_those_A": 2.83, "Voronoi_volume_A3": 9.1, "Bader_charge_e": -1.05, "moment_muB": 0.22}, "top_over_its_two_ends_eV": {"r²SCAN": [0.28, 0.65]}, "top_over_the_lowest_form_eV": {"r²SCAN": 0.65}}], "lowest_route_in_any_direction": {"hops_in_a_repeat": 2, "repeat_A": 2.98, "highest_hop": 1, "migration_barrier_eV": {"r²SCAN": 0.65, "PBEsol": 0.56, "RPBE": 0.59}}}], "at_the_boundary": [{"defect": "B as an interstitial", "searched": {"PET-MAD": {"starts": 41, "forms": 5, "paths": 26}, "r²SCAN": {"forms": 2, "paths": 2, "further_tops_looked_at": 6}}, "forms": [{"form": "A", "B": {"height_A": 0.0, "neighbours_A": {"Rh": [1.99, 1.99, 2.27, 2.31, 2.32]}, "next_atom_beyond_those_A": 2.76, "Voronoi_volume_A3": 10.2}, "over_the_lowest_form_eV": {"r²SCAN": 0.0}}, {"form": "B", "B": {"height_A": 0.0, "neighbours_A": {"Rh": [2.01, 2.01, 2.14, 2.14], "Al": [2.43, 2.43]}, "next_atom_beyond_those_A": 2.83, "Voronoi_volume_A3": 10.2}, "over_the_lowest_form_eV": {"r²SCAN": 0.01}}], "main_hops": [{"hop": 1, "between_forms": ["B", "A"], "atoms_that_move_A": [["B", 0.41]], "B_at_the_top": {"height_A": 0.0, "neighbours_A": {"Rh": [2.01, 2.01, 2.14, 2.14], "Al": [2.43, 2.43]}, "next_atom_beyond_those_A": 2.83, "Voronoi_volume_A3": 10.2}, "top": "Its higher end, as no barrier was found between the two.", "top_over_its_two_ends_eV": {"r²SCAN": [0.0, 0.01]}, "top_over_the_lowest_form_eV": {"r²SCAN": 0.01}}, {"hop": 2, "between_forms": ["B", "A"], "atoms_that_move_A": [["B", 4.26]], "B_at_the_top": {"height_A": 0.92, "neighbours_A": {"Rh": [1.95, 2.19, 2.24], "Al": [2.03, 2.22, 2.3]}, "next_atom_beyond_those_A": 3.02, "Voronoi_volume_A3": 10.7}, "top_over_its_two_ends_eV": {"r²SCAN": [1.52, 1.53]}, "top_over_the_lowest_form_eV": {"r²SCAN": 1.53}}], "lowest_route_along_[1-10]": {"hops_in_a_repeat": 2, "repeat_A": {"[1-10]": 2.11, "[11-2]": 3.65}, "highest_hop": 2, "migration_barrier_eV": {"r²SCAN": 1.53, "PBEsol": 1.63, "RPBE": 1.4}}, "lowest_route_along_[11-2]": {"hops_in_a_repeat": 2, "repeat_A": {"[1-10]": 2.11, "[11-2]": 3.65}, "highest_hop": 2, "migration_barrier_eV": {"r²SCAN": 1.53, "PBEsol": 1.63, "RPBE": 1.4}}}], "result": {"in the perfect crystal": {"migration_barrier_eV": {"r²SCAN": 0.65, "PBEsol": 0.56, "RPBE": 0.59}}, "along [1-10]": {"migration_barrier_eV": {"r²SCAN": 1.53, "PBEsol": 1.63, "RPBE": 1.4}}, "along [11-2]": {"migration_barrier_eV": {"r²SCAN": 1.53, "PBEsol": 1.63, "RPBE": 1.4}}, "segregation_energy_eV_negative_if_bound": {"r²SCAN": -3.25, "PBEsol": -3.32, "RPBE": -2.89}, "easiest_top_over_the_lowest_state_in_the_perfect_crystal_eV": {"r²SCAN": -1.72, "PBEsol": -1.69, "RPBE": -1.49}, "easiest_direction_less_the_perfect_crystal_eV": {"r²SCAN": 0.88, "PBEsol": 1.07, "RPBE": 0.81}, "agreement": "The methods agree on the sign. In r²SCAN, PBEsol and RPBE the migration barrier is higher along the boundary. They span 0.26 eV, or 24% of the largest.", "with_the_segregation_energy_counted": {"about": "That difference plus the segregation energy is the change in the activation energy of the flux that this defect carries, while it's dilute and in equilibrium with the perfect crystal. A strongly bound one soon fills its sites, and then gains less. Another defect may carry more.", "easiest_direction_less_the_perfect_crystal_eV": {"r²SCAN": -2.36, "PBEsol": -2.25, "RPBE": -2.08}, "agreement": "The methods agree on the sign. In r²SCAN, PBEsol and RPBE that flux has a lower activation energy along the boundary. They span 0.28 eV, or 12% of the largest."}, "log10_rates": {"about": "The common logarithm of (kT/h) exp(−E/kT), per second, with that migration barrier as E. The prefactor is assumed, and entropies and correlation are left out, so it may be off by a few powers of ten. It's for a defect that is already there.", "at_100_C": {"easiest direction": {"r²SCAN": -7.8, "PBEsol": -9.1, "RPBE": -6.0, "spread": 3.1}, "perfect crystal": {"r²SCAN": 4.1, "PBEsol": 5.3, "RPBE": 4.9, "spread": 1.2}}, "at_400_C": {"easiest direction": {"r²SCAN": 1.7, "PBEsol": 0.9, "RPBE": 2.7, "spread": 1.8}, "perfect crystal": {"r²SCAN": 8.3, "PBEsol": 9.0, "RPBE": 8.7, "spread": 0.7}}}}, "structures": {"of": "B as an interstitial, at the boundary, relaxed in r²SCAN", "cell_A": [[8.4246, 0.0, 0.0], [4.2123, 7.2959, 0.0], [0.0, 0.0, 24.8671]], "boundary_at_z_A": 12.43, "symbols": "Rh Al Rh Rh Al Rh Al Rh Rh Al Rh Al Rh Rh Al Rh Al Rh Rh Al Al Rh Al Rh Al Rh Al Rh Al Rh Al Rh Al Rh Al Rh Al Rh Al Rh Al Rh Al Al Rh Al Rh Al Rh Al Rh Al Rh Al Rh Al Rh Al Rh Al Rh Al Rh Al Rh Al Al Rh Al Rh Al Rh Al Rh Al Rh Al Rh Al Rh Al Rh Al Rh Al Rh Al Rh Al Al Rh Al Rh Al Rh Al Rh Al Rh Al Rh Al Rh Al Rh Al Rh Al Rh Al Rh Al B", "lowest_form_A": [[2.11, 1.22, 0.0], [0.0, 0.0, 1.22], [4.21, 2.43, 1.93], [4.21, 2.43, 22.93], [0.0, 0.0, 23.64], [4.21, 4.86, 0.0], [2.11, 3.65, 1.22], [6.32, 6.08, 1.93], [6.32, 6.08, 22.93], [2.11, 3.65, 23.64], [6.32, 1.22, 0.0], [4.21, 0.0, 1.22], [8.43, 2.43, 1.93], [8.43, 2.43, 22.93], [4.21, 0.0, 23.64], [8.43, 4.86, 0.0], [6.32, 3.65, 1.22], [10.53, 6.08, 1.93], [10.53, 6.08, 22.93], [6.32, 3.65, 23.64], [2.11, 1.22, 2.69], [-0.0, -0.0, 3.67], [4.21, 2.43, 4.46], [2.11, 1.21, 5.33], [-0.0, -0.0, 6.19], [4.22, 2.43, 7.05], [2.11, 1.21, 7.85], [0.01, 0.0, 8.73], [4.23, 2.44, 9.67], [2.11, 1.21, 10.45], [-0.04, -0.03, 11.19], [4.1, 2.36, 12.43], [-0.04, -0.03, 13.68], [2.11, 1.21, 14.42], [4.23, 2.43, 15.19], [0.01, 0.0, 16.13], [2.11, 1.21, 17.02], [4.22, 2.43, 17.82], [-0.0, -0.01, 18.67], [2.11, 1.21, 19.54], [4.21, 2.43, 20.4], [-0.0, -0.0, 21.2], [2.11, 1.22, 22.17], [4.21, 4.86, 2.7], [2.11, 3.65, 3.67], [6.32, 6.08, 4.46], [4.21, 4.86, 5.34], [2.11, 3.65, 6.19], [6.32, 6.07, 7.05], [4.21, 4.86, 7.93], [2.11, 3.63, 8.73], [6.32, 6.06, 9.67], [4.22, 4.86, 10.48], [2.1, 3.69, 11.19], [6.32, 6.2, 12.43], [2.11, 3.69, 13.68], [4.22, 4.85, 14.39], [6.32, 6.06, 15.19], [2.11, 3.63, 16.13], [4.21, 4.86, 16.94], [6.32, 6.07, 17.82], [2.11, 3.65, 18.67], [4.21, 4.86, 19.52], [6.32, 6.08, 20.4], [2.11, 3.65, 21.2], [4.21, 4.86, 22.17], [6.32, 1.22, 2.7], [4.21, -0.0, 3.67], [8.42, 2.43, 4.46], [6.32, 1.21, 5.34], [4.22, -0.0, 6.19], [8.42, 2.43, 7.05], [6.32, 1.21, 7.93], [4.2, 0.0, 8.73], [8.41, 2.43, 9.67], [6.32, 1.22, 10.48], [4.26, -0.03, 11.19], [8.54, 2.36, 12.43], [4.26, -0.03, 13.68], [6.32, 1.22, 14.39], [8.41, 2.43, 15.19], [4.2, 0.0, 16.13], [6.32, 1.21, 16.94], [8.42, 2.43, 17.82], [4.22, -0.01, 18.67], [6.32, 1.21, 19.52], [8.42, 2.43, 20.4], [4.21, -0.0, 21.2], [6.32, 1.22, 22.17], [8.43, 4.86, 2.7], [6.32, 3.65, 3.67], [10.53, 6.08, 4.46], [8.43, 4.86, 5.34], [6.32, 3.64, 6.19], [10.53, 6.08, 7.06], [8.43, 4.86, 7.93], [6.32, 3.64, 8.73], [10.53, 6.07, 9.68], [8.42, 4.86, 10.48], [6.32, 3.64, 11.19], [10.53, 6.08, 12.43], [6.32, 3.64, 13.68], [8.42, 4.85, 14.39], [10.53, 6.07, 15.19], [6.32, 3.64, 16.13], [8.43, 4.86, 16.94], [10.53, 6.08, 17.81], [6.32, 3.64, 18.67], [8.43, 4.86, 19.52], [10.53, 6.08, 20.4], [6.32, 3.65, 21.2], [8.43, 4.86, 22.17], [2.11, 1.18, 12.43]], "top_of_the_easiest_route_A": [[2.11, 1.22, 0.0], [0.0, 0.0, 1.22], [4.21, 2.43, 1.93], [4.21, 2.43, 22.93], [0.0, 0.0, 23.64], [4.21, 4.86, 0.0], [2.11, 3.65, 1.22], [6.32, 6.08, 1.93], [6.32, 6.08, 22.93], [2.11, 3.65, 23.64], [6.32, 1.22, 0.0], [4.21, 0.0, 1.22], [8.43, 2.43, 1.93], [8.43, 2.43, 22.93], [4.21, 0.0, 23.64], [8.43, 4.86, 0.0], [6.32, 3.65, 1.22], [10.53, 6.08, 1.93], [10.53, 6.08, 22.93], [6.32, 3.65, 23.64], [2.09, 1.21, 2.7], [-0.03, -0.02, 3.67], [4.16, 2.41, 4.47], [2.05, 1.19, 5.34], [-0.07, -0.04, 6.2], [4.12, 2.39, 7.05], [2.01, 1.16, 7.93], [-0.1, -0.07, 8.72], [4.09, 2.37, 9.71], [1.98, 1.15, 10.46], [-0.11, -0.1, 11.17], [4.35, 2.36, 12.44], [0.12, 0.07, 13.65], [2.2, 1.41, 14.37], [4.35, 2.49, 15.18], [0.12, 0.08, 16.14], [2.22, 1.27, 16.92], [4.3, 2.47, 17.81], [0.08, 0.04, 18.67], [2.17, 1.25, 19.52], [4.26, 2.45, 20.4], [0.04, 0.02, 21.2], [2.12, 1.22, 22.16], [4.2, 4.86, 2.7], [2.07, 3.63, 3.67], [6.27, 6.06, 4.47], [4.15, 4.83, 5.34], [2.03, 3.61, 6.22], [6.23, 6.03, 7.04], [4.11, 4.81, 7.94], [2.0, 3.59, 8.77], [6.2, 6.02, 9.7], [4.06, 4.78, 10.51], [1.86, 3.52, 11.29], [6.32, 6.09, 12.41], [2.74, 4.01, 13.53], [4.49, 5.02, 14.55], [6.54, 6.19, 15.14], [2.24, 3.71, 16.1], [4.31, 4.91, 17.0], [6.41, 6.12, 17.8], [2.19, 3.69, 18.65], [4.28, 4.89, 19.54], [6.37, 6.1, 20.39], [2.14, 3.67, 21.19], [4.23, 4.87, 22.17], [6.3, 1.21, 2.7], [4.18, -0.02, 3.67], [8.38, 2.41, 4.46], [6.26, 1.18, 5.34], [4.14, -0.04, 6.2], [8.34, 2.39, 7.05], [6.21, 1.16, 7.9], [4.09, -0.07, 8.72], [8.3, 2.36, 9.63], [6.17, 1.14, 10.36], [4.11, -0.06, 11.19], [8.04, 2.23, 12.19], [4.29, 0.03, 13.65], [6.39, 1.25, 14.39], [8.46, 2.44, 15.29], [4.32, 0.04, 16.12], [6.42, 1.26, 16.95], [8.52, 2.48, 17.84], [4.28, 0.03, 18.66], [6.38, 1.25, 19.52], [8.47, 2.46, 20.41], [4.25, 0.02, 21.2], [6.33, 1.22, 22.16], [8.41, 4.86, 2.7], [6.28, 3.63, 3.67], [10.48, 6.05, 4.47], [8.37, 4.83, 5.34], [6.24, 3.61, 6.2], [10.45, 6.02, 7.05], [8.33, 4.82, 7.93], [6.2, 3.6, 8.72], [10.41, 6.01, 9.71], [8.3, 4.8, 10.46], [6.17, 3.62, 11.16], [10.54, 6.23, 12.43], [6.43, 3.7, 13.65], [8.66, 4.8, 14.34], [10.65, 6.15, 15.18], [6.45, 3.69, 16.14], [8.54, 4.91, 16.91], [10.62, 6.12, 17.81], [6.4, 3.69, 18.67], [8.49, 4.89, 19.52], [10.58, 6.1, 20.4], [6.35, 3.66, 21.2], [8.44, 4.87, 22.16], [1.01, 2.95, 13.35]]}, "run_times": ["search for forms and paths on the learned potential PET-MAD (113 atoms): 491 s on 16 vCPUs (AMD EPYC).", "r²SCAN relaxations of forms, paths and saddles in the DFT code, 4 runs (113 atoms): 21 to 58 s each on one H100.", "force constants on the learned potential PET-MAD, from which DFT's optimiser starts, 2 runs (113 atoms): 55 to 65 s each on 8 vCPUs (AMD EPYC).", "search for forms and paths on the learned potential PET-MAD, 6 runs (113 to 129 atoms): 2 to 365 s each on 8 vCPUs (AMD EPYC, Intel Xeon).", "r²SCAN single point, with a search for lower electronic states, in the DFT code, 4 runs (112 to 113 atoms): 650 to 780 s each on 8 vCPUs (AMD EPYC 9755, Intel Xeon).", "PBEsol stresses of the perfect crystal, for its lattice, in the DFT code (2 atoms): 10 s on 16 vCPUs (AMD EPYC).", "PBEsol single point, with a search for lower electronic states, in the DFT code, 4 runs (112 to 113 atoms): 299 to 414 s each on 8 vCPUs (AMD EPYC 9755, Intel Xeon).", "RPBE stresses of the perfect crystal, for its lattice, in the DFT code (2 atoms): 8 s on 16 vCPUs (AMD EPYC).", "RPBE single point, with a search for lower electronic states, in the DFT code, 4 runs (112 to 113 atoms): 327 to 395 s each on 8 vCPUs (AMD EPYC, AMD EPYC 9755).", "r²SCAN relaxations of forms, paths and saddles in the DFT code, 3 runs (129 atoms): 247 to 603 s each on 8 vCPUs (AMD EPYC, AMD EPYC 9755, Intel Xeon 6975P-C).", "r²SCAN single point, with a search for lower electronic states, in the DFT code, 6 runs (129 to 433 atoms): 29 to 142 s each on one H100.", "PBEsol single point, with a search for lower electronic states, in the DFT code, 2 runs (129 atoms): 19 to 20 s each on one H100.", "RPBE single point, with a search for lower electronic states, in the DFT code, 2 runs (129 atoms): 20 to 24 s each on one H100.", "r²SCAN single point, with a search for lower electronic states, in the DFT code (128 atoms): 207 s on 16 vCPUs (AMD EPYC).", "PBEsol single point, with a search for lower electronic states, in the DFT code (128 atoms): 87 s on 16 vCPUs (AMD EPYC).", "RPBE single point, with a search for lower electronic states, in the DFT code (128 atoms): 80 s on 16 vCPUs (AMD EPYC).", "r²SCAN relaxation (129 atoms): 87 s on 8 vCPUs (AMD EPYC).", "r²SCAN relaxation (433 atoms): 17 s on one H100."]}